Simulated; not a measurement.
{"series": "Defects on a site of O in bixbyite Sc2O3, at the charge -1", "what_changes": "the guest", "about": "These values are gathered from the members' own records, and the series may have further members that aren't given here. A pair of members is compared in the methods that have both. The methods disagree on it if two put it in opposite orders, each by more than any stated margin, and it's otherwise too close to tell if one is within that margin. Signs are counted likewise. A percentage is null where the mean size is within the margin. Agreement between methods doesn't show that they're right.", "quantities": [{"quantity": "the relaxation volume with the Fermi level tied to the valence band's edge, in Å³", "methods_and_checks": ["Plane-wave PAW DFT, from supercells' stresses, with each method on its own lattice. Against measurements, and as a share of their mean size, HSE06 missed the volumes of 12 dopants in Si, Ge, GaAs and diamond by 20% on average, the pressure shifts of 16 levels in Si, Ge, GaAs and InP by 19%, and the traceless dipoles of 6 defects in Si and diamond by 26%, with every clear sign right. Most of those levels' shifts are largely the band's own. No other host was checked, and so no oxide or nitride."], "members": [{"member": "F on a site of O", "HSE06": 7.3, "DD-r²SCAN": 6.9, "r²SCAN": 6.8}, {"member": "N on a site of O", "HSE06": 3.2, "DD-r²SCAN": 3.2, "r²SCAN": 3.2}], "agreement": {"margin": 0.7, "all methods": {"on_each_member's_sign": {"agree": 2, "disagree": 0}, "on_each_pair's_order": {"agree": 1, "disagree": 0}}, "DD-r²SCAN against HSE06": {"on_each_member's_sign": {"agree": 2, "disagree": 0}, "on_each_pair's_order": {"agree": 1, "disagree": 0}, "mean_difference": -0.2, "mean_absolute_difference_as_percent_of_the_mean_size": 3.8, "mean_absolute_difference_in_changes_between_members_as_percent_of_their_mean_size": 9.8}, "r²SCAN against HSE06": {"on_each_member's_sign": {"agree": 2, "disagree": 0}, "on_each_pair's_order": {"agree": 1, "disagree": 0}, "mean_difference": -0.25, "mean_absolute_difference_as_percent_of_the_mean_size": 4.8, "mean_absolute_difference_in_changes_between_members_as_percent_of_their_mean_size": 12.2}}}]}